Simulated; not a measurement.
{"material": "F-43m InSb(110) on P4mm PbTiO₃(100)", "family": "junctions of semiconductors and insulators", "design": {"substrate": "PbTiO3", "film": "InSb", "fit": 1}, "method": "One abrupt interface between two stoichiometric slabs in vacuum, at 0 K, with the film strained to the substrate. Indices are on the axes of each space group's standard setting. Each crystal was relaxed beforehand in r²SCAN+rVV10 in VASP. The learned potential PET-MAD ranked its faces and endings, and with D3 chose the arrangement, and but for magnetic metals and some other magnets set the film's thinning and inner displacements and each slab's far face, which DFT holds as they are. r²SCAN+rVV10 in our DFT code (PAW, 480 eV, dipole correction) relaxed up to 6 Å on each side of the interface, and the same atoms of each slab alone, for up to three pairs of endings. The values are those of the pair with the highest work of separation less the cost of its two cuts, which is the potential's less what the bare slabs gain in DFT. Band edges are those of the unstrained bulk crystals in HSE06, plus any spin–orbit shift from r²SCAN in VASP, lined up by the atoms' potentials in each slab's middle, and followed to the interface along any field there.", "check_against_measurements": {"summary": "The valence offsets were compared with published measurements on 103 pairs, whatever face was measured, and the conduction offsets on 40, many of them derived from measured gaps. They were 0.91 and 0.93 eV off (root mean square). Half of the valence offsets were within 0.38 eV, but 19 missed by over 1 eV, and the worst by 3.9 eV. Sorted afterwards, those with a face that is said to be made neutral by a partly filled plane, or with a warning of a field, did no better than predicting no change, and those with a gap of over 6 eV were about 1.2 eV off. The work and the dipole are unchecked. About a fifth of the library was added after this comparison: most of its magnets, ordered alloys and semimetals, every crystal of over 24 atoms, and those with Pr, Nd or a noble gas.", "properties": {"valence offset": {"bar": "missed, with a mean error in a change of 0.92 eV, against a bar of 0.35 and 1.76 for predicting no change", "least_change_taken_as_resolved": "0.95 eV"}, "conduction offset": {"bar": "missed, with a mean error in a change of 0.70 eV, against a bar of 0.35 and 1.42 for predicting no change", "least_change_taken_as_resolved": "0.95 eV"}}}, "known_limit": "Our DFT code often warns that a k-mesh, which is shifted off Γ, lacks the crystal's symmetry. For 107 bulk crystals with that warning, the HSE06 gaps were within 0.1 eV of VASP's. Its effect on the slabs is untested.", "warnings": ["Nothing tests how far the two crystals would react in time, or whether this interface could be grown. Other faces, endings or oxygen contents can give very different values."], "caution": "Some of these results are doubtful; see the notes after them.", "substrate": {"formula": "PbTiO3", "space_group": "P4mm", "lattice_lengths_A": [3.895, 3.895, 4.133], "face": "(100)", "cells_in_the_ending": 1, "outer_planes_before_relaxing": "TiO₂, PbO at 1.9 Å", "on_the_relaxed_bare_face": "each element's outermost atom lies at a depth of 0.0 Å for O, 0.2 Å for Ti and 1.7 Å for Pb", "hse06_gap_eV": 2.86, "r2scan_rvv10_gap_without_spin_orbit_coupling_eV": 2.0, "spin_orbit_coupling_included": true, "bare_ionisation_energy_eV": 6.2, "bare_electron_affinity_eV": 3.34}, "film": {"formula": "InSb", "space_group": "F-43m", "lattice_lengths_A": [6.528, 6.528, 6.528], "face": "(110)", "cells_in_the_ending": 1, "outer_planes_before_relaxing": "InSb, InSb at 2.3 Å", "on_the_relaxed_bare_face": "each element's outermost atom lies at a depth of 0.0 Å for Sb and 0.8 Å for In", "note": "The lattice lengths are the unstrained crystal's, and the bare levels the strained film's.", "hse06_gap_eV": 0.09, "r2scan_rvv10_gap_without_spin_orbit_coupling_eV": 0.09, "spin_orbit_coupling_included": true, "bare_ionisation_energy_eV": 4.69, "bare_electron_affinity_eV": 4.6}, "fit": "3 cells of InSb(110) on 6 of PbTiO₃(100), with [1-1-2] along [001], in 96.6 Å² and 210 atoms; the film is strained by +3.4% and +3.4% in the plane and −2.1% along its normal", "values": {"valence_offset_eV": 1.56, "conduction_offset_eV": -1.21, "work_of_separation_J_per_m2": 0.42, "shortest_distance_across_A": 2.13, "interface_dipole_eV": 0.05, "alignment": "straddling (type I), with the lower conduction edge in InSb and the higher valence edge in InSb"}, "standard_errors": {}, "definitions": {"valence_offset_eV": "The film's valence edge less the substrate's.", "conduction_offset_eV": "The film's conduction edge less the substrate's.", "work_of_separation_J_per_m2": "The energy to part the interface into two relaxed slabs, with the film still strained.", "shortest_distance_across_A": "The shortest distance between an atom of the substrate and one of the film.", "interface_dipole_eV": "How far joining raises the film's levels against the substrate's, from where a common vacuum level puts them."}, "search": ["the learned potential PET-MAD, with D3's dispersion, relaxed 32 placings of 2 pairs of endings, and has a work of separation of 0.40 J/m² for this one", "PbTiO₃ ends, before relaxing and in one cell of its face, in TiO₂, PbO at 1.9 Å", "InSb ends, before relaxing and in one cell of its face, in InSb, InSb at 2.3 Å"], "other_endings": ["in the same DFT with PbTiO₃ ending in PbO, TiO₂ at 1.9 Å, which ranks 0.21 J/m² behind: valence offset +0.32 eV, conduction offset −2.45 eV, dipole −0.13 eV and work of separation 0.22 J/m², with a bare ionisation energy of 5.13 eV for PbTiO₃ and Sb–Pb nearest across (its joined cell's furthest atom, of In, moved 0.71 Å; less sure, for charge in r²SCAN's own bands)"], "bonding": "shortest distance across 2.13 Å (In–O, the film's atom first); contacts within 1.17 times their covalent radii and 0.7 Å of both atoms' shortest: In–O 1.0 per nm² at 2.13 Å, Sb–Ti 3.1 per nm² at 2.89–3.13 Å, In–Ti 1.0 per nm² at 3.46 Å", "structure": {"cell_A": [[0.0, 8.266, 0.0], [-11.686, 0.0, 0.0], [0.0, 0.0, 53.76]], "symbols": "Pb O Ti O O Pb O Ti O O Pb O Ti O O Pb O Ti O O Pb O Ti O O Pb O Ti O O Pb O Ti O O Pb O Ti O O Pb O Ti O O Pb O Ti O O Pb O Ti O O Pb O Ti O O Pb O Ti O O Pb O Ti O O Pb O Ti O O Pb O Ti O O Pb O Ti O O Pb O Ti O O Pb O Ti O O Pb O Ti O O Pb O Ti O O Pb O Ti O O Pb O Ti O O Pb O Ti O O Pb O Ti O O Pb O Ti O O Pb O Ti O O Pb O Ti O O Pb O Ti O O Pb O Ti O O In Sb In Sb In Sb In Sb In Sb In Sb In Sb In Sb In Sb In Sb In Sb In Sb In Sb In Sb In Sb In Sb In Sb In Sb In Sb In Sb In Sb In Sb In Sb In Sb In Sb In Sb In Sb In Sb In Sb In Sb", "substrate_atoms": 150, "positions_from_the_learned_potential_A": [[-7.78, 8.09, 6.54], [-5.85, 2.58, 6.53], [-5.84, 2.21, 8.37], [-5.85, 0.44, 8.39], [-7.79, 2.58, 8.41], [-7.78, 8.25, 10.4], [-5.85, 2.56, 10.38], [-5.84, 2.23, 12.31], [-5.84, 0.44, 12.31], [-7.79, 2.54, 12.31], [-7.79, 0.02, 14.26], [-5.84, 2.54, 14.26], [-5.84, 2.23, 16.21], [-5.84, 0.44, 16.21], [-7.79, 2.54, 16.21], [-7.79, 0.02, 18.16], [-5.84, 2.54, 18.16], [-5.86, 2.23, 20.1], [-5.82, 0.46, 20.09], [-7.79, 2.52, 20.05], [-7.82, 0.12, 22.19], [-5.89, 2.53, 22.06], [-5.76, 2.15, 23.97], [-5.82, 0.39, 23.99], [-7.84, 2.49, 24.0], [-7.78, 3.96, 6.54], [-5.85, 6.71, 6.53], [-5.84, 6.35, 8.37], [-5.85, 4.57, 8.39], [-7.79, 6.71, 8.41], [-7.78, 4.12, 10.4], [-5.85, 6.69, 10.38], [-5.84, 6.36, 12.31], [-5.84, 4.58, 12.31], [-7.79, 6.68, 12.31], [-7.79, 4.15, 14.26], [-5.84, 6.68, 14.26], [-5.84, 6.36, 16.21], [-5.84, 4.58, 16.21], [-7.79, 6.68, 16.21], [-7.79, 4.15, 18.16], [-5.84, 6.68, 18.16], [-5.85, 6.36, 20.06], [-5.84, 4.6, 20.09], [-7.79, 6.68, 20.09], [-7.7, 4.25, 22.33], [-5.8, 6.7, 22.01], [-5.76, 6.49, 23.82], [-5.84, 4.71, 23.93], [-7.79, 6.7, 23.97], [-3.89, 8.09, 6.54], [-1.95, 2.58, 6.53], [-1.94, 2.21, 8.37], [-1.95, 0.44, 8.39], [-3.9, 2.58, 8.41], [-3.89, 8.25, 10.4], [-1.95, 2.56, 10.38], [-1.95, 2.23, 12.31], [-1.95, 0.44, 12.31], [-3.9, 2.54, 12.31], [-3.9, 0.02, 14.26], [-1.95, 2.54, 14.26], [-1.95, 2.23, 16.21], [-1.95, 0.44, 16.21], [-3.9, 2.54, 16.21], [-3.9, 0.02, 18.16], [-1.95, 2.54, 18.16], [-1.94, 2.21, 20.09], [-1.96, 0.44, 20.03], [-3.88, 2.55, 20.12], [-3.82, 0.05, 22.03], [-1.91, 2.24, 22.09], [-1.85, 2.4, 23.91], [-1.83, 0.82, 24.76], [-3.92, 2.5, 23.95], [-3.89, 3.96, 6.54], [-1.95, 6.71, 6.53], [-1.94, 6.35, 8.37], [-1.95, 4.57, 8.39], [-3.9, 6.71, 8.41], [-3.89, 4.12, 10.4], [-1.95, 6.69, 10.38], [-1.95, 6.36, 12.31], [-1.95, 4.58, 12.31], [-3.9, 6.68, 12.31], [-3.9, 4.15, 14.26], [-1.95, 6.68, 14.26], [-1.95, 6.36, 16.21], [-1.95, 4.58, 16.21], [-3.9, 6.68, 16.21], [-3.9, 4.15, 18.16], [-1.95, 6.68, 18.16], [-1.94, 6.36, 20.09], [-1.94, 4.59, 20.15], [-3.89, 6.7, 20.09], [-3.99, 4.16, 22.15], [-1.98, 6.72, 22.08], [-1.92, 6.18, 23.93], [-1.96, 4.42, 23.79], [-3.86, 6.66, 24.02], [-11.68, 8.09, 6.54], [-9.74, 2.58, 6.53], [-9.73, 2.21, 8.37], [-9.74, 0.44, 8.39], [-0.0, 2.58, 8.41], [-11.68, 8.25, 10.4], [-9.74, 2.56, 10.38], [-9.74, 2.23, 12.31], [-9.74, 0.44, 12.31], [0.0, 2.54, 12.31], [0.0, 0.02, 14.26], [-9.74, 2.54, 14.26], [-9.74, 2.23, 16.21], [-9.74, 0.44, 16.21], [0.0, 2.54, 16.21], [0.0, 0.02, 18.16], [-9.74, 2.54, 18.16], [-9.71, 2.25, 20.06], [-9.76, 0.47, 20.14], [-0.01, 2.57, 20.1], [-11.66, 0.01, 22.11], [-9.74, 2.66, 22.0], [-9.74, 2.28, 23.8], [-9.79, 0.5, 23.68], [-11.62, 2.63, 24.01], [-11.68, 3.96, 6.54], [-9.74, 6.71, 6.53], [-9.73, 6.35, 8.37], [-9.74, 4.57, 8.39], [-0.0, 6.71, 8.41], [-11.68, 4.12, 10.4], [-9.74, 6.69, 10.38], [-9.74, 6.36, 12.31], [-9.74, 4.58, 12.31], [0.0, 6.68, 12.31], [0.0, 4.15, 14.26], [-9.74, 6.68, 14.26], [-9.74, 6.36, 16.21], [-9.74, 4.58, 16.21], [0.0, 6.68, 16.21], [0.0, 4.15, 18.16], [-9.74, 6.68, 18.16], [-9.71, 6.36, 20.09], [-9.76, 4.6, 20.05], [-0.01, 6.68, 20.1], [-11.59, 4.25, 22.04], [-9.79, 6.62, 22.05], [-9.68, 6.41, 23.95], [-9.69, 4.66, 24.04], [-0.09, 6.61, 24.01], [-8.71, 6.64, 46.44], [-5.99, 6.93, 47.23], [-8.99, 2.92, 44.82], [-10.01, 0.22, 44.76], [-8.98, 7.02, 42.52], [-6.09, 7.06, 42.52], [-8.98, 2.89, 40.26], [-9.98, 0.18, 40.26], [-8.98, 7.02, 38.0], [-6.09, 7.06, 38.0], [-8.98, 2.89, 35.74], [-9.98, 0.18, 35.74], [-8.98, 7.02, 33.48], [-6.09, 7.06, 33.49], [-8.98, 2.89, 31.23], [-9.98, 0.18, 31.23], [-9.09, 7.01, 28.96], [-6.21, 7.13, 29.05], [-8.74, 2.42, 27.17], [-9.99, 8.16, 26.53], [-0.92, 3.88, 46.44], [-9.89, 4.17, 47.23], [-1.2, 0.17, 44.82], [-2.22, 5.73, 44.76], [-1.19, 4.27, 42.52], [-9.98, 4.31, 42.52], [-1.19, 0.14, 40.26], [-2.19, 5.69, 40.26], [-1.19, 4.27, 38.0], [-9.98, 4.31, 38.0], [-1.19, 0.14, 35.74], [-2.19, 5.69, 35.74], [-1.19, 4.27, 33.48], [-9.98, 4.31, 33.49], [-1.19, 0.14, 31.23], [-2.19, 5.69, 31.23], [-1.17, 4.3, 28.95], [-10.0, 4.26, 28.94], [-1.15, 0.2, 26.68], [-2.2, 5.82, 26.82], [-4.82, 1.13, 46.44], [-2.1, 1.42, 47.23], [-5.1, 5.68, 44.82], [-6.11, 2.97, 44.76], [-5.08, 1.51, 42.52], [-2.19, 1.55, 42.52], [-5.08, 5.65, 40.26], [-6.09, 2.93, 40.26], [-5.08, 1.51, 38.0], [-2.19, 1.55, 38.0], [-5.08, 5.65, 35.74], [-6.09, 2.93, 35.74], [-5.08, 1.51, 33.48], [-2.19, 1.55, 33.49], [-5.08, 5.65, 31.23], [-6.09, 2.93, 31.23], [-4.99, 1.48, 29.03], [-2.14, 1.61, 28.96], [-4.9, 5.37, 27.34], [-5.99, 2.83, 26.78]], "relaxed_positions_A": [[-7.78, 8.09, 6.54], [-5.85, 2.58, 6.53], [-5.84, 2.21, 8.37], [-5.85, 0.44, 8.39], [-7.79, 2.58, 8.41], [-7.78, 8.25, 10.4], [-5.85, 2.56, 10.38], [-5.84, 2.23, 12.31], [-5.84, 0.44, 12.31], [-7.79, 2.54, 12.31], [-7.79, 0.02, 14.26], [-5.84, 2.54, 14.26], [-5.84, 2.23, 16.21], [-5.84, 0.44, 16.21], [-7.79, 2.54, 16.21], [-7.79, 0.02, 18.16], [-5.84, 2.54, 18.16], [-5.87, 2.23, 20.1], [-5.82, 0.46, 20.1], [-7.79, 2.51, 20.05], [-7.82, 0.12, 22.19], [-5.91, 2.54, 22.07], [-5.76, 2.16, 23.96], [-5.84, 0.4, 23.99], [-7.85, 2.51, 24.05], [-7.78, 3.96, 6.54], [-5.85, 6.71, 6.53], [-5.84, 6.35, 8.37], [-5.85, 4.57, 8.39], [-7.79, 6.71, 8.41], [-7.78, 4.12, 10.4], [-5.85, 6.69, 10.38], [-5.84, 6.36, 12.31], [-5.84, 4.58, 12.31], [-7.79, 6.68, 12.31], [-7.79, 4.15, 14.26], [-5.84, 6.68, 14.26], [-5.84, 6.36, 16.21], [-5.84, 4.58, 16.21], [-7.79, 6.68, 16.21], [-7.79, 4.15, 18.16], [-5.84, 6.68, 18.16], [-5.85, 6.36, 20.06], [-5.84, 4.59, 20.09], [-7.79, 6.68, 20.1], [-7.72, 4.26, 22.35], [-5.79, 6.69, 22.02], [-5.77, 6.49, 23.83], [-5.84, 4.71, 23.95], [-7.8, 6.69, 23.96], [-3.89, 8.09, 6.54], [-1.95, 2.58, 6.53], [-1.94, 2.21, 8.37], [-1.95, 0.44, 8.39], [-3.9, 2.58, 8.41], [-3.89, 8.25, 10.4], [-1.95, 2.56, 10.38], [-1.95, 2.23, 12.31], [-1.95, 0.44, 12.31], [-3.9, 2.54, 12.31], [-3.9, 0.02, 14.26], [-1.95, 2.54, 14.26], [-1.95, 2.23, 16.21], [-1.95, 0.44, 16.21], [-3.9, 2.54, 16.21], [-3.9, 0.02, 18.16], [-1.95, 2.54, 18.16], [-1.94, 2.21, 20.08], [-1.96, 0.44, 20.03], [-3.89, 2.54, 20.13], [-3.84, 0.07, 22.05], [-1.91, 2.23, 22.1], [-1.87, 2.39, 23.92], [-1.83, 0.82, 24.78], [-3.92, 2.5, 23.95], [-3.89, 3.96, 6.54], [-1.95, 6.71, 6.53], [-1.94, 6.35, 8.37], [-1.95, 4.57, 8.39], [-3.9, 6.71, 8.41], [-3.89, 4.12, 10.4], [-1.95, 6.69, 10.38], [-1.95, 6.36, 12.31], [-1.95, 4.58, 12.31], [-3.9, 6.68, 12.31], [-3.9, 4.15, 14.26], [-1.95, 6.68, 14.26], [-1.95, 6.36, 16.21], [-1.95, 4.58, 16.21], [-3.9, 6.68, 16.21], [-3.9, 4.15, 18.16], [-1.95, 6.68, 18.16], [-1.95, 6.36, 20.09], [-1.94, 4.58, 20.17], [-3.9, 6.69, 20.09], [-3.99, 4.17, 22.14], [-1.99, 6.74, 22.07], [-1.93, 6.19, 23.92], [-1.97, 4.43, 23.76], [-3.86, 6.68, 24.03], [-11.68, 8.09, 6.54], [-9.74, 2.58, 6.53], [-9.73, 2.21, 8.37], [-9.74, 0.44, 8.39], [-0.0, 2.58, 8.41], [-11.68, 8.25, 10.4], [-9.74, 2.56, 10.38], [-9.74, 2.23, 12.31], [-9.74, 0.44, 12.31], [0.0, 2.54, 12.31], [0.0, 0.02, 14.26], [-9.74, 2.54, 14.26], [-9.74, 2.23, 16.21], [-9.74, 0.44, 16.21], [0.0, 2.54, 16.21], [0.0, 0.02, 18.16], [-9.74, 2.54, 18.16], [-9.71, 2.25, 20.07], [-9.76, 0.47, 20.15], [-0.01, 2.56, 20.1], [-11.66, 0.02, 22.1], [-9.73, 2.66, 22.0], [-9.75, 2.29, 23.8], [-9.79, 0.51, 23.67], [-11.63, 2.63, 24.02], [-11.68, 3.96, 6.54], [-9.74, 6.71, 6.53], [-9.73, 6.35, 8.37], [-9.74, 4.57, 8.39], [-0.0, 6.71, 8.41], [-11.68, 4.12, 10.4], [-9.74, 6.69, 10.38], [-9.74, 6.36, 12.31], [-9.74, 4.58, 12.31], [0.0, 6.68, 12.31], [0.0, 4.15, 14.26], [-9.74, 6.68, 14.26], [-9.74, 6.36, 16.21], [-9.74, 4.58, 16.21], [0.0, 6.68, 16.21], [0.0, 4.15, 18.16], [-9.74, 6.68, 18.16], [-9.72, 6.36, 20.09], [-9.75, 4.59, 20.05], [-0.01, 6.67, 20.1], [-11.59, 4.27, 22.06], [-9.8, 6.61, 22.06], [-9.69, 6.41, 23.95], [-9.69, 4.65, 24.05], [-0.1, 6.62, 24.02], [-8.7, 6.65, 46.43], [-5.98, 6.94, 47.22], [-8.98, 2.93, 44.81], [-9.99, 0.23, 44.75], [-8.96, 7.04, 42.51], [-6.07, 7.08, 42.51], [-8.96, 2.9, 40.25], [-9.97, 0.19, 40.25], [-8.96, 7.04, 37.99], [-6.07, 7.08, 37.99], [-8.96, 2.9, 35.74], [-9.97, 0.19, 35.74], [-8.96, 7.04, 33.48], [-6.07, 7.08, 33.48], [-8.96, 2.9, 31.22], [-9.97, 0.19, 31.22], [-9.06, 7.04, 28.94], [-6.17, 7.14, 29.01], [-8.71, 2.45, 27.09], [-9.96, 8.18, 26.52], [-0.91, 3.9, 46.43], [-9.87, 4.19, 47.22], [-1.19, 0.18, 44.81], [-2.2, 5.74, 44.75], [-1.17, 4.28, 42.51], [-9.97, 4.32, 42.51], [-1.17, 0.15, 40.25], [-2.18, 5.7, 40.25], [-1.17, 4.28, 37.99], [-9.97, 4.32, 37.99], [-1.17, 0.15, 35.74], [-2.18, 5.7, 35.74], [-1.17, 4.28, 33.48], [-9.97, 4.32, 33.48], [-1.17, 0.15, 31.22], [-2.18, 5.7, 31.22], [-1.14, 4.31, 28.97], [-9.96, 4.28, 28.9], [-1.13, 0.18, 26.69], [-2.15, 5.78, 26.79], [-4.8, 1.14, 46.43], [-2.08, 1.43, 47.22], [-5.08, 5.69, 44.81], [-6.1, 2.99, 44.75], [-5.07, 1.53, 42.51], [-2.18, 1.57, 42.51], [-5.07, 5.66, 40.25], [-6.07, 2.95, 40.25], [-5.07, 1.53, 37.99], [-2.18, 1.57, 37.99], [-5.07, 5.66, 35.74], [-6.07, 2.95, 35.74], [-5.07, 1.53, 33.48], [-2.18, 1.57, 33.48], [-5.07, 5.66, 31.22], [-6.07, 2.95, 31.22], [-4.97, 1.49, 29.03], [-2.12, 1.62, 28.94], [-4.85, 5.36, 27.31], [-5.94, 2.83, 26.76]], "largest_force_eV_per_A": 0.066}, "notes_on_the_results": {"warnings": ["r²SCAN inverts InSb's bands, at least with spin–orbit coupling, so its shifts are those of its p and s levels at Γ, which were told apart once beforehand. Its edges are less sure for that."]}, "run_times": ["structure search with the learned potential PET-MAD and D3 (210 atoms): 605 s on 16 vCPUs (AMD EPYC).", "r²SCAN+rVV10 potentials and edges of a bulk crystal in our DFT code, 2 runs (2 to 5 atoms): 4 to 5 s each on 16 vCPUs (AMD EPYC).", "HSE06 band edges of a bulk crystal in our DFT code, 2 runs (2 to 5 atoms): 6 to 10 s each on 16 vCPUs (AMD EPYC).", "r²SCAN+rVV10 relaxation of a slab in our DFT code, 5 runs (60 to 210 atoms): 51 to 582 s each on 16 vCPUs (AMD EPYC).", "r²SCAN+rVV10 single point of a slab in our DFT code, 5 runs (60 to 210 atoms): 100 to 441 s each on 16 vCPUs (AMD EPYC, Intel Xeon)."]}